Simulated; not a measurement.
{"reaction": "TiF4 + H2O2 → Ti(OOH)F3 + HF", "what": "Protolysis in the gas: the OOH of H2O2 takes the place of F on Ti, and that leaves with its H.", "about": "One reaction of two uncharged molecules in the gas. The first is a precursor for atomic layer or chemical vapour deposition, a fragment of one or the product of its earlier exchanges, and the other a co-reactant, etchant, by-product or radical that it may meet. Such reactions run where doses overlap, and are only analogues of those on a surface. The reaction was listed by rule, so the same pair may react faster in another way, and its molecules may never have been made. Each is taken as a monomer, though some, such as BH3 and many of Al's, dimerise. Formulas show which atoms are joined, and no multiple bonds.", "method": {"program": "PySCF 2.15.1, in Gaussian basis sets with density fitting. Elements beyond Kr have scalar-relativistic core potentials, and lighter ones no relativity.", "search": "The learned potential OrbMol-v2 searched each molecule's shapes, conformers and spins. It sought the path from random guesses with the bonds half made, and by drawing the free molecules together, and followed each saddle down on both sides. Isomers of one complex are taken to interconvert freely.", "structures": "The lowest few forms of each molecule and the lowest path's saddles were relaxed in ωB97X-D3(BJ), in def2-TZVP with def2-SVP on C and H. So were that path's intermediates, and the reactants' complex and the deepest one where the potential binds them by over 34 kJ/mol, in one whole spin. That functional also gave the harmonic vibrations (by finite differences), the dipoles, the Mayer bond orders and the Hirshfeld charges, whose free atoms are spherical, spin-restricted Hartree–Fock ones.", "energies": "Single points on those structures in def2-TZVPD, with no counterpoise correction. ωB97M-V is the main method, and each molecule has the spin that is lowest in it. Open shells are unrestricted, and so is a singlet saddle, pair's complex or molecule with a partly filled d shell, where ωB97X-D3(BJ) finds that lower. Those states were tested for stability only in that functional, from which the others start. The d⁰ molecules of Cr, Ru and Os were tested too, unless a doubt says otherwise, but are taken as open shells only where all four functionals prefer that by 8 kJ/mol or more, since exact exchange favours it. Other singlet molecules are restricted and untested. r²SCAN has no exact exchange, and usually puts barriers too low. Spin–orbit coupling is left out, but for the levels of free O, OH and halogen atoms, which are from separate first-order PBE0 runs in our DFT code.", "CCSD(T)": "On restricted Hartree–Fock orbitals with a frozen core, in def2-TZVPP, plus MP2's change on going to def2-QZVPP. It isn't extrapolated to a complete basis. Transition metals' outer s and p shells, and the d shells of Ga to Br and In to I, are correlated in these valence bases with no counterpoise correction, which overbinds their saddles and complexes (by up to 26 kJ/mol, or 39%, in a few tests in MP2).", "thermal_terms": "Ideal gases at 1 bar, of rigid rotors with unscaled harmonic vibrations, each in one conformer. The entropy of modes under about 100 cm⁻¹ is damped by Grimme's formula. All the methods share these terms.", "rates": "Transition-state theory from the free reactants over each saddle, with Eckart's tunnelling. That is in series with their meeting, as hard spheres 5 Å across, and with the products' parting, by detailed balance with such a meeting (or for a single product, with its falling apart at kT/h). They're forward rates, in the limit of high pressure, with any complex in a steady state. An error of 10 kJ/mol changes one eightfold at 300 °C. The shared entropies' error can be tenfold too, and isn't in the spread."}, "known_errors": ["Against measurements on small molecules, ωB97M-V missed three of our five marks. Its reaction enthalpies are off by 7 kJ/mol on average (8%) in 27 cases with no transition metal, which passed, and by 20 (24%) in 14 with one, which missed. Its 16 rates of abstraction are off threefold on average, which passed. Its 12 other rates are off twentyfold, and their changes between like cases by 106%, which missed. The worst are its only two of transition metals: Ti(NMe2)4 with NH3 is ten million times too slow, for no known reason, and Fe(CO)4 with H2, which changes spin, 20,000 times too fast. Its 20 activation energies are off by 7 kJ/mol (42%), which missed. In that order CCSD(T), which lacks that Ti case, is off by 6%, 16%, elevenfold, eightfold and 21%. Four more cases have no calculated rate. Nearly all the rates are of silanes and germanes, and none is of Mo, W, Ru, Rh or Ir, nor of an exchange between centres, a silylation, an addition to an oxo or a transfer of O.", "In 47 random cases with a rate, most of them small, a separate search from other random starts gave one over ten times higher in 1 (2%), by 300,000 times, and over ten times lower in 2.", "DFT refines only the potential's lowest saddle for a stage, unless that fails. "], "molecules": {"TiF4": {"spin": "singlet", "reacting_bonds": ["Ti–F 1.74 Å, order 0.98"], "dipole_D": 0.0, "symmetry_number": 12}, "H2O2": {"spin": "singlet", "reacting_bonds": ["H–O 0.97 Å, order 0.98"], "dipole_D": 1.85, "symmetry_number": 2}, "Ti(OOH)F3": {"spin": "singlet", "reacting_bonds": ["Ti–O 1.84 Å, order 0.89; summed over that group's 2 donor atoms, 1.23"], "dipole_D": 2.59, "symmetry_number": 1}, "HF": {"spin": "singlet", "reacting_bonds": ["H–F 0.93 Å, order 0.97"], "dipole_D": 1.9, "symmetry_number": 1}}, "reaction_enthalpy_at_298_K_kJ_mol": {"ωB97M-V": 23.2, "PW6B95-D3(BJ)": 21.1, "PBE0-D3(BJ)": 23.0, "r²SCAN-D4": 17.3, "CCSD(T)": 9.8, "range": "13.4 kJ/mol, 71% of their mean size", "signs": "agree"}, "of_which_zero_point_kJ_mol": -4.7, "reaction_entropy_at_298_K_J_mol_K": -4.4, "ωB97M-V_reaction_free_energy_at_1_bar_kJ_mol": {"100 °C": 24.9, "200 °C": 25.2, "300 °C": 25.3, "400 °C": 25.3}, "paths": [{"whole_spin": "singlet", "tries": 200, "path": "The lowest found. A lower one may exist.", "stages": [{"saddle_between": "the reactants' complex and the products' complex, by descents in DFT", "imaginary_mode_cm-1": "489i", "enthalpy_over_the_free_reactants_at_298_K_kJ_mol": {"ωB97M-V": 23.9, "PW6B95-D3(BJ)": 25.8, "PBE0-D3(BJ)": 24.4, "r²SCAN-D4": 5.0, "CCSD(T)": 13.5, "range": "20.8 kJ/mol, 112% of their mean size", "signs": "agree"}, "of_which_zero_point_kJ_mol": -1.1, "entropy_at_298_K_J_mol_K": -160.1, "parting": ["Ti–F 2.09 Å, order 0.46", "H–O 1.25 Å, order 0.42"], "forming": ["Ti–O 2.06 Å, order 0.53; summed over that group's 2 donor atoms, 0.83", "H–F 1.12 Å, order 0.52"], "charge_on_the_first_reactants_atoms_e": -0.15, "structure_Å": "Ti 0.00 0.00 0.00; F -0.43 -0.52 1.61; F -1.85 0.94 -0.23; F 1.33 -1.07 -0.43; F 0.81 1.54 0.07; O -0.86 -0.25 -1.86; H -1.66 0.49 -1.24; O -1.21 -1.46 -1.14; H -0.63 -2.11 -1.56"}], "lowest_complexes_found": [{"what": "the reactants' complex", "enthalpy_over_the_free_reactants_at_298_K_kJ_mol": {"ωB97M-V": -45.7, "PW6B95-D3(BJ)": -42.8, "PBE0-D3(BJ)": -41.3, "r²SCAN-D4": -49.2, "range": "7.9 kJ/mol, 18% of their mean size", "signs": "agree"}, "entropy_at_298_K_J_mol_K": -138.6, "parting": ["Ti–F 1.78 Å, order 0.85", "H–O 0.98 Å, order 0.95"], "forming": ["Ti–O 2.33 Å, order 0.27; summed over that group's 2 donor atoms, 0.29", "H–F 1.94 Å, order 0.04"], "charge_on_the_first_reactants_atoms_e": -0.16}]}], "rates": {"°C": [100, 200, 300, 400], "log10_rate_constant_cm3_per_molecule_and_s": {"ωB97M-V": [-18.1, -17.2, -16.6, -16.2], "PW6B95-D3(BJ)": [-18.3, -17.4, -16.8, -16.3], "PBE0-D3(BJ)": [-18.1, -17.3, -16.7, -16.2], "r²SCAN-D4": [-15.5, -15.2, -14.9, -14.8], "CCSD(T)": [-16.6, -16.1, -15.7, -15.4], "range": [2.8, 2.2, 1.9, 1.5]}, "ωB97M-V_log10_chance_per_collision": [-8.7, -7.9, -7.4, -7.0], "ωB97M-V_limited_at_300_°C_by": "a saddle", "ωB97M-V_tunnelling_factor_at_the_highest_saddle": [1.2, 1.1, 1.1, 1.1]}, "run_times": ["search over shapes, conformers and spins, with the learned potential OrbMol-v2, 4 runs (2 to 7 atoms): 12 to 22 s each on 4 vCPUs (AMD EPYC).", "ωB97X-D3(BJ) relaxations and vibrations, and single points in four functionals, in PySCF, 2 runs (5 to 7 atoms): 105 to 157 s each on 8 vCPUs (AMD EPYC, Intel Xeon).", "ωB97X-D3(BJ) relaxations and vibrations, and single points in four functionals, in PySCF, 2 runs (2 to 4 atoms): 10 to 23 s each on 4 vCPUs (AMD EPYC).", "search for a reaction's path, with the learned potential OrbMol-v2, 2 runs (9 atoms): 110 to 250 s each on 16 vCPUs (AMD EPYC, Intel Xeon).", "ωB97X-D3(BJ) saddle search and vibrations, and single points in four functionals, in PySCF (9 atoms): 1,112 s on 8 vCPUs (Intel Xeon).", "ωB97X-D3(BJ) relaxation of a complex, its vibrations, and single points in four functionals, in PySCF (9 atoms): 307 s on 8 vCPUs (AMD EPYC).", "CCSD(T) in a triple-zeta basis, and MP2 in that and a quadruple-zeta one, in PySCF (9 atoms): 1,165 s on 16 vCPUs (AMD EPYC).", "CCSD(T) in a triple-zeta basis, and MP2 in that and a quadruple-zeta one, in PySCF, 2 runs (5 to 7 atoms): 162 to 793 s each on 8 vCPUs (AMD EPYC, Intel Xeon).", "CCSD(T) in a triple-zeta basis, and MP2 in that and a quadruple-zeta one, in PySCF, 2 runs (2 to 4 atoms): 4 to 10 s each on 4 vCPUs (AMD EPYC)."]}